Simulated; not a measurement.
{"material": "R-3m CuCrO₂(1-102) on Fm-3m ZrO₂(110)", "family": "junctions of semiconductors and insulators", "design": {"substrate": "ZrO2 Fm-3m", "film": "CuCrO2", "fit": 1}, "method": "One abrupt interface between two stoichiometric slabs in vacuum, at 0 K, with the film strained to the substrate. Indices are on the axes of each space group's standard setting. Each crystal was relaxed beforehand in r²SCAN+rVV10 in VASP. The learned potential PET-MAD ranked its faces and endings, and with D3 chose the arrangement, and but for magnetic metals and some other magnets set the film's thinning and inner displacements and each slab's far face, which DFT holds as they are. r²SCAN+rVV10 in our DFT code (PAW, 480 eV, dipole correction) relaxed up to 6 Å on each side of the interface, and the same atoms of each slab alone, for up to three pairs of endings. The values are those of the pair with the highest work of separation less the cost of its two cuts, which is the potential's less what the bare slabs gain in DFT. Band edges are those of the unstrained bulk crystals in HSE06, plus any spin–orbit shift from r²SCAN in VASP, lined up by the atoms' potentials in each slab's middle, and followed to the interface along any field there.", "check_against_measurements": {"summary": "The valence offsets were compared with published measurements on 103 pairs, whatever face was measured, and the conduction offsets on 40, many of them derived from measured gaps. They were 0.91 and 0.93 eV off (root mean square). Half of the valence offsets were within 0.38 eV, but 19 missed by over 1 eV, and the worst by 3.9 eV. Sorted afterwards, those with a face that is said to be made neutral by a partly filled plane, or with a warning of a field, did no better than predicting no change, and those with a gap of over 6 eV were about 1.2 eV off. The work and the dipole are unchecked. About a fifth of the library was added after this comparison: most of its magnets, ordered alloys and semimetals, every crystal of over 24 atoms, and those with Pr, Nd or a noble gas.", "properties": {"valence offset": {"bar": "missed, with a mean error in a change of 0.92 eV, against a bar of 0.35 and 1.76 for predicting no change", "least_change_taken_as_resolved": "0.95 eV"}, "conduction offset": {"bar": "missed, with a mean error in a change of 0.70 eV, against a bar of 0.35 and 1.42 for predicting no change", "least_change_taken_as_resolved": "0.95 eV"}}}, "known_limit": "Our DFT code often warns that a k-mesh, which is shifted off Γ, lacks the crystal's symmetry. For 107 bulk crystals with that warning, the HSE06 gaps were within 0.1 eV of VASP's. Its effect on the slabs is untested.", "warnings": ["HSE06 can miss a magnet's gap by over 1 eV. It makes those of iron(III)'s and chromium(III)'s oxides too wide, and those of manganese(II)'s compounds too narrow.", "Nothing tests how far the two crystals would react in time, or whether this interface could be grown. Other faces, endings or oxygen contents can give very different values."], "caution": "Some of these results are doubtful; see the notes after them.", "substrate": {"formula": "ZrO2", "space_group": "Fm-3m", "lattice_lengths_A": [5.081, 5.081, 5.081], "face": "(110)", "cells_in_the_ending": 1, "outer_planes_before_relaxing": "ZrO₂, ZrO₂ at 1.8 Å", "on_the_relaxed_bare_face": "each element's outermost atom lies at a depth of 0.0 Å for O and 0.3 Å for Zr", "hse06_gap_eV": 5.0, "r2scan_rvv10_gap_without_spin_orbit_coupling_eV": 3.89, "spin_orbit_coupling_included": true, "bare_ionisation_energy_eV": 6.53, "bare_electron_affinity_eV": 1.54}, "film": {"formula": "CuCrO2", "space_group": "R-3m", "lattice_lengths_A": [2.933, 2.933, 17.195], "face": "(1-102)", "cells_in_the_ending": 1, "outer_planes_before_relaxing": "O, CuCr at 0.5 Å, O at 1.0 Å, O at 2.4 Å", "on_the_relaxed_bare_face": "each element's outermost atom lies at a depth of 0.0 Å for O, 0.4 Å for Cr and 0.4 Å for Cu", "space_group_note": "The group is that without the spins. The cell was relaxed in a magnetic order of lower symmetry.", "note": "The lattice lengths are the unstrained crystal's, and the bare levels the strained film's.", "hse06_gap_eV": 3.26, "r2scan_rvv10_gap_without_spin_orbit_coupling_eV": 1.89, "spin_orbit_coupling_included": false, "bare_ionisation_energy_eV": 5.56, "bare_electron_affinity_eV": 2.3}, "fit": "3 cells of CuCrO₂(1-102) on 3 of ZrO₂(110), with [1-10-1] along [1-1-2], in 54.8 Å² and 195 atoms; the film is strained by +4.4% and −1.2% in the plane and −1.5% along its normal", "values": {"valence_offset_eV": 1.98, "conduction_offset_eV": 0.24, "work_of_separation_J_per_m2": 1.34, "shortest_distance_across_A": 1.89, "interface_dipole_eV": 1.0, "alignment": "staggered (type II), with the lower conduction edge in ZrO₂ and the higher valence edge in CuCrO₂"}, "standard_errors": {}, "definitions": {"valence_offset_eV": "The film's valence edge less the substrate's.", "conduction_offset_eV": "The film's conduction edge less the substrate's.", "work_of_separation_J_per_m2": "The energy to part the interface into two relaxed slabs, with the film still strained.", "shortest_distance_across_A": "The shortest distance between an atom of the substrate and one of the film.", "interface_dipole_eV": "How far joining raises the film's levels against the substrate's, from where a common vacuum level puts them."}, "search": ["the learned potential PET-MAD, with D3's dispersion, relaxed 32 placings, and has a work of separation of 1.25 J/m² for this one", "ZrO₂ ends, before relaxing and in one cell of its face, in ZrO₂, ZrO₂ at 1.8 Å", "CuCrO₂ ends, before relaxing and in one cell of its face, in O, CuCr at 0.5 Å, O at 1.0 Å, O at 2.4 Å", "the potential has no spin, and was given Ga in place of Cr"], "other_endings": [], "bonding": "shortest distance across 1.89 Å (Cr–O, the film's atom first); contacts within 1.17 times their covalent radii and 0.7 Å of both atoms' shortest: Cr–O 3.7 per nm² at 1.89–2.02 Å, O–Zr 3.7 per nm² at 2.20–2.32 Å, Cu–Zr 1.8 per nm² at 3.15 Å", "magnetism": ["bulk CuCrO₂ is antiferromagnetic, with 2.8 µB on Cr, which came lowest from 4 collinear starts in VASP's r²SCAN before it was relaxed, though another nearly ties with it; longer and non-collinear orders weren't tried, and the real crystal's may differ", "in our DFT code's spheres, which differ from VASP's, its magnetic atoms nearest the interface have 2.3 µB on Cr, against 2.4 µB on Cr at the bare face; inside the slab they have 2.4 µB on Cr", "CuCrO₂'s cells are counted as magnetic ones, and its slab's moments needn't cancel", "CuCrO₂'s edges leave out spin–orbit coupling", "with spins started as in the bulk, the joined cell has 0.0 µB, and its parts 0.0"], "moments_of_the_structures_atoms_bohr_magnetons": [0.0, 0.0, -0.0, 0.0, 0.0, 0.0, -0.0, -0.0, 0.0, 0.0, 0.0, 0.0, -0.0, 0.0, -0.0, 0.0, 0.0, 0.0, 0.0, -0.0, -0.0, 0.0, -0.0, -0.0, 0.0, 0.0, 0.0, 0.0, 0.0, 0.0, 0.0, 0.0, 0.01, 0.0, -0.0, -0.0, 0.0, 0.0, 0.0, 0.0, 0.0, 0.0, 0.0, 0.0, 0.0, -0.0, 0.0, 0.0, 0.0, 0.0, 0.0, 0.0, 0.0, 0.0, 0.0, 0.0, 0.0, -0.0, -0.0, 0.0, 0.0, 0.0, -0.0, 0.01, 0.0, 0.0, 0.0, -0.0, -0.0, 0.0, 0.0, 0.0, -0.0, 0.0, 0.0, -0.0, 0.0, 0.0, -0.0, 0.0, 0.0, -0.0, 0.0, -0.0, 0.0, 0.0, 0.0, 0.0, 0.0, 0.0, 0.0, 0.0, -0.0, 0.0, 0.0, 0.0, 0.0, 0.03, 0.0, -0.0, 0.01, -2.33, -0.01, 0.01, 2.39, -0.02, 0.0, 0.0, 0.02, -2.39, -0.0, 0.0, 2.38, -0.02, 0.0, -0.0, 0.02, -2.38, -0.0, 0.0, 2.39, -0.02, -0.0, -0.0, 0.02, -2.37, -0.01, 0.01, 2.33, -0.01, 0.02, -0.0, 0.01, -2.33, -0.01, 0.01, 2.39, -0.02, 0.0, 0.0, 0.02, -2.39, -0.0, 0.0, 2.38, -0.02, 0.0, -0.0, 0.02, -2.38, -0.0, 0.0, 2.37, -0.02, -0.0, 0.0, 0.01, -2.36, -0.0, 0.01, 2.31, -0.01, -0.0, -0.0, 0.01, -2.33, -0.01, 0.01, 2.39, -0.02, 0.0, 0.0, 0.02, -2.39, -0.0, 0.0, 2.38, -0.02, 0.0, -0.0, 0.02, -2.38, -0.0, 0.0, 2.39, -0.02, 0.0, -0.0, 0.02, -2.38, -0.0, -0.0, 2.3, -0.02, 0.02], "structure": {"cell_A": [[3.593, 5.081, 0.0], [-7.185, 5.081, 0.0], [0.0, 0.0, 51.2]], "symbols": "Zr O O Zr O O Zr O O Zr O O Zr O O Zr O O Zr O O Zr O O Zr O O Zr O O Zr O O Zr O O Zr O O Zr O O Zr O O Zr O O Zr O O Zr O O Zr O O Zr O O Zr O O Zr O O Zr O O Zr O O Zr O O Zr O O Zr O O Zr O O Zr O O Zr O O Zr O O Zr O O Zr O O O Cu Cr O O Cr Cu O O Cu Cr O O Cr Cu O O Cu Cr O O Cr Cu O O Cu Cr O O Cr Cu O O Cu Cr O O Cr Cu O O Cu Cr O O Cr Cu O O Cu Cr O O Cr Cu O O Cu Cr O O Cr Cu O O Cu Cr O O Cr Cu O O Cu Cr O O Cr Cu O O Cu Cr O O Cr Cu O O Cu Cr O O Cr Cu O", "substrate_atoms": 99, "positions_from_the_learned_potential_A": [[-3.59, 5.08, 6.97], [-1.8, 6.31, 6.7], [-5.39, 3.86, 6.7], [-1.79, 7.62, 8.36], [-3.59, 8.88, 8.54], [-3.59, 6.35, 8.54], [-3.59, 5.08, 10.41], [-1.8, 6.35, 10.33], [-5.39, 3.82, 10.33], [-1.8, 7.62, 12.12], [-3.59, 8.89, 12.12], [-3.59, 6.35, 12.12], [-3.59, 5.08, 13.92], [-1.8, 6.35, 13.92], [-5.39, 3.81, 13.92], [-1.8, 7.62, 15.71], [-3.59, 8.89, 15.71], [-3.59, 6.35, 15.71], [-3.59, 5.08, 17.51], [-1.8, 6.35, 17.51], [-5.39, 3.81, 17.51], [-1.8, 7.62, 19.31], [-3.59, 8.89, 19.31], [-3.59, 6.35, 19.31], [-3.7, 5.07, 21.04], [-1.65, 6.42, 21.17], [-5.4, 3.89, 21.02], [-1.77, 7.49, 22.92], [-3.4, 8.8, 22.99], [-3.6, 6.3, 22.77], [-3.61, 5.16, 24.51], [-1.86, 6.35, 24.61], [-5.27, 4.1, 25.33], [-3.59, 10.16, 6.97], [-5.39, 6.31, 6.7], [1.8, 3.86, 6.7], [-5.39, 7.62, 8.36], [0.0, 3.8, 8.54], [0.0, 1.27, 8.54], [3.59, 5.08, 10.41], [-5.39, 6.35, 10.33], [1.8, 3.82, 10.33], [1.8, 2.54, 12.12], [0.0, 3.81, 12.12], [-0.0, 1.27, 12.12], [0.0, 0.0, 13.92], [-5.39, 6.35, 13.92], [1.8, 3.81, 13.92], [1.8, 2.54, 15.71], [0.0, 3.81, 15.71], [-0.0, 1.27, 15.71], [0.0, 0.0, 17.51], [-5.39, 6.35, 17.51], [1.8, 3.81, 17.51], [1.8, 2.54, 19.31], [0.0, 3.81, 19.31], [-0.0, 1.27, 19.31], [0.02, 0.04, 21.09], [-5.44, 6.44, 21.11], [1.86, 3.9, 21.13], [1.82, 2.63, 23.02], [-0.04, 3.76, 22.81], [-0.12, 1.23, 22.92], [-7.06, 5.07, 24.65], [-5.27, 6.47, 24.62], [1.74, 4.16, 24.44], [0.0, 5.08, 6.97], [1.8, 6.31, 6.7], [-1.8, 3.86, 6.7], [-1.79, 2.54, 8.36], [-3.59, 3.8, 8.54], [0.0, 6.35, 8.54], [-0.0, 5.08, 10.41], [-1.8, 1.27, 10.33], [-1.8, 3.82, 10.33], [-1.8, 2.54, 12.12], [-3.59, 3.81, 12.12], [-0.0, 6.35, 12.12], [-0.0, 5.08, 13.92], [-1.8, 1.27, 13.92], [-1.8, 3.81, 13.92], [-1.8, 2.54, 15.71], [-3.59, 3.81, 15.71], [-0.0, 6.35, 15.71], [-0.0, 5.08, 17.51], [1.8, 6.35, 17.51], [-1.8, 3.81, 17.51], [-1.8, 2.54, 19.31], [-3.59, 3.81, 19.31], [-0.0, 6.35, 19.31], [0.07, 5.08, 21.07], [-1.84, 1.35, 21.07], [-1.87, 3.87, 21.15], [-1.78, 2.63, 22.86], [-3.76, 3.79, 22.95], [0.21, 6.31, 23.12], [-0.14, 4.98, 24.64], [-0.9, 1.42, 25.5], [-1.85, 3.82, 24.64], [-5.33, 4.75, 44.5], [-4.28, 6.24, 44.02], [-1.17, 8.1, 43.99], [-3.19, 7.79, 43.71], [-1.07, 8.24, 42.07], [-3.02, 8.03, 41.7], [-3.61, 4.66, 41.65], [-2.55, 6.15, 41.24], [-2.78, 8.34, 39.77], [-5.33, 4.78, 39.29], [-2.34, 6.47, 39.28], [-4.29, 6.3, 38.8], [-2.0, 6.9, 37.37], [-3.95, 6.73, 36.89], [-4.55, 3.34, 36.89], [-3.51, 4.86, 36.41], [-3.62, 7.16, 34.97], [-2.58, 8.67, 34.49], [-3.18, 5.29, 34.49], [-5.13, 5.11, 34.01], [-2.84, 5.72, 32.58], [-4.79, 5.54, 32.1], [-1.8, 7.23, 32.1], [-4.35, 3.65, 31.65], [-4.54, 5.87, 30.16], [-3.53, 7.4, 29.71], [-4.15, 3.95, 29.71], [-2.47, 8.89, 29.27], [-3.9, 4.14, 27.75], [-2.22, 9.01, 27.23], [-2.88, 5.68, 27.5], [-1.85, 7.15, 27.23], [-2.94, 3.05, 44.5], [-1.88, 4.55, 44.02], [1.23, 6.4, 43.99], [-0.79, 6.09, 43.71], [1.33, 6.54, 42.07], [-0.62, 6.33, 41.7], [-1.21, 2.96, 41.65], [-0.15, 4.45, 41.24], [-0.38, 6.65, 39.77], [-2.93, 3.09, 39.29], [0.06, 4.78, 39.28], [-1.9, 4.6, 38.8], [0.4, 5.21, 37.37], [-1.56, 5.03, 36.89], [-2.16, 1.65, 36.89], [-1.12, 3.16, 36.41], [-1.22, 5.46, 34.97], [-0.18, 6.98, 34.49], [-0.78, 3.59, 34.49], [-2.74, 3.42, 34.01], [-0.44, 4.02, 32.58], [-2.4, 3.85, 32.1], [0.6, 5.54, 32.1], [-1.94, 1.94, 31.66], [-2.2, 4.13, 30.17], [-1.14, 5.61, 29.82], [-1.73, 2.22, 29.73], [-0.08, 7.08, 29.42], [-1.67, 2.54, 27.81], [-0.01, 7.22, 27.5], [-0.62, 4.07, 27.42], [0.39, 5.51, 26.71], [-0.54, 1.36, 44.5], [0.51, 2.85, 44.02], [-3.56, 9.79, 43.99], [1.6, 4.4, 43.71], [-3.46, 9.93, 42.07], [1.77, 4.64, 41.7], [-6.0, 6.35, 41.65], [-4.94, 7.84, 41.24], [2.01, 4.96, 39.77], [-0.54, 1.39, 39.29], [-4.73, 8.17, 39.28], [0.5, 2.91, 38.8], [-4.39, 8.6, 37.37], [0.84, 3.34, 36.89], [-6.95, 5.03, 36.89], [-5.91, 6.55, 36.41], [1.17, 3.77, 34.97], [2.21, 5.29, 34.49], [-5.57, 6.98, 34.49], [-0.34, 1.72, 34.01], [-5.23, 7.41, 32.58], [-0.0, 2.15, 32.1], [-4.19, 8.93, 32.1], [-6.74, 5.35, 31.61], [0.21, 2.48, 30.15], [1.3, 3.94, 29.63], [-6.47, 5.69, 29.62], [2.33, 5.45, 29.18], [-6.21, 6.05, 27.71], [-0.99, 0.78, 27.23], [-5.14, 7.57, 27.22], [-4.07, 9.1, 26.74]], "relaxed_positions_A": [[-3.59, 5.08, 6.97], [-1.8, 6.31, 6.7], [-5.39, 3.86, 6.7], [-1.79, 7.62, 8.36], [-3.59, 8.88, 8.54], [-3.59, 6.35, 8.54], [-3.59, 5.08, 10.41], [-1.8, 6.35, 10.33], [-5.39, 3.82, 10.33], [-1.8, 7.62, 12.12], [-3.59, 8.89, 12.12], [-3.59, 6.35, 12.12], [-3.59, 5.08, 13.92], [-1.8, 6.35, 13.92], [-5.39, 3.81, 13.92], [-1.8, 7.62, 15.71], [-3.59, 8.89, 15.71], [-3.59, 6.35, 15.71], [-3.59, 5.08, 17.51], [-1.8, 6.35, 17.51], [-5.39, 3.81, 17.51], [-1.8, 7.62, 19.31], [-3.59, 8.89, 19.31], [-3.59, 6.35, 19.31], [-3.69, 5.07, 21.06], [-1.65, 6.43, 21.17], [-5.41, 3.9, 21.02], [-1.77, 7.49, 22.94], [-3.4, 8.8, 22.99], [-3.59, 6.3, 22.78], [-3.61, 5.15, 24.52], [-1.85, 6.35, 24.61], [-5.24, 4.08, 25.31], [-3.59, 10.16, 6.97], [-5.39, 6.31, 6.7], [1.8, 3.86, 6.7], [-5.39, 7.62, 8.36], [0.0, 3.8, 8.54], [0.0, 1.27, 8.54], [3.59, 5.08, 10.41], [-5.39, 6.35, 10.33], [1.8, 3.82, 10.33], [1.8, 2.54, 12.12], [0.0, 3.81, 12.12], [0.0, 1.27, 12.12], [0.0, 0.0, 13.92], [-5.39, 6.35, 13.92], [1.8, 3.81, 13.92], [1.8, 2.54, 15.71], [0.0, 3.81, 15.71], [0.0, 1.27, 15.71], [0.0, 0.0, 17.51], [-5.39, 6.35, 17.51], [1.8, 3.81, 17.51], [1.8, 2.54, 19.31], [0.0, 3.81, 19.31], [0.0, 1.27, 19.31], [0.02, 0.04, 21.12], [-5.44, 6.45, 21.11], [1.86, 3.91, 21.14], [1.8, 2.61, 23.03], [-0.05, 3.75, 22.82], [-0.12, 1.22, 22.92], [-7.08, 5.04, 24.69], [-5.27, 6.46, 24.62], [1.73, 4.15, 24.43], [0.0, 5.08, 6.97], [1.8, 6.31, 6.7], [-1.8, 3.86, 6.7], [-1.79, 2.54, 8.36], [-3.59, 3.8, 8.54], [0.0, 6.35, 8.54], [-0.0, 5.08, 10.41], [-1.8, 1.27, 10.33], [-1.8, 3.82, 10.33], [-1.8, 2.54, 12.12], [-3.59, 3.81, 12.12], [0.0, 6.35, 12.12], [0.0, 5.08, 13.92], [-1.8, 1.27, 13.92], [-1.8, 3.81, 13.92], [-1.8, 2.54, 15.71], [-3.59, 3.81, 15.71], [0.0, 6.35, 15.71], [0.0, 5.08, 17.51], [1.8, 6.35, 17.51], [-1.8, 3.81, 17.51], [-1.8, 2.54, 19.31], [-3.59, 3.81, 19.31], [0.0, 6.35, 19.31], [0.07, 5.09, 21.1], [-1.84, 1.36, 21.07], [-1.87, 3.88, 21.15], [-1.78, 2.62, 22.88], [-3.76, 3.79, 22.94], [0.21, 6.29, 23.11], [-0.14, 4.97, 24.68], [-0.93, 1.41, 25.44], [-1.86, 3.82, 24.65], [-5.37, 4.72, 44.42], [-4.32, 6.22, 43.95], [-1.21, 8.07, 43.91], [-3.23, 7.76, 43.64], [-1.11, 8.21, 41.99], [-3.06, 8.0, 41.63], [-3.65, 4.63, 41.57], [-2.59, 6.12, 41.17], [-2.82, 8.32, 39.69], [-5.37, 4.76, 39.21], [-2.38, 6.45, 39.21], [-4.33, 6.27, 38.73], [-2.04, 6.88, 37.29], [-4.0, 6.7, 36.81], [-4.59, 3.32, 36.81], [-3.55, 4.83, 36.33], [-3.66, 7.13, 34.9], [-2.62, 8.65, 34.42], [-3.22, 5.26, 34.42], [-5.17, 5.09, 33.93], [-2.88, 5.69, 32.5], [-4.84, 5.52, 32.02], [-1.84, 7.21, 32.02], [-4.38, 3.62, 31.58], [-4.58, 5.88, 30.07], [-3.55, 7.4, 29.65], [-4.14, 3.98, 29.66], [-2.48, 8.89, 29.21], [-3.86, 4.24, 27.72], [-2.2, 9.11, 27.25], [-2.83, 5.77, 27.5], [-1.8, 7.23, 27.18], [-2.98, 3.03, 44.42], [-1.92, 4.52, 43.95], [1.19, 6.38, 43.91], [-0.83, 6.07, 43.64], [1.28, 6.52, 41.99], [-0.66, 6.31, 41.63], [-1.25, 2.94, 41.57], [-0.2, 4.43, 41.17], [-0.42, 6.63, 39.69], [-2.97, 3.06, 39.21], [0.02, 4.76, 39.21], [-1.94, 4.58, 38.73], [0.36, 5.19, 37.29], [-1.6, 5.01, 36.81], [-2.2, 1.62, 36.81], [-1.16, 3.14, 36.33], [-1.26, 5.44, 34.9], [-0.22, 6.96, 34.42], [-0.82, 3.57, 34.42], [-2.78, 3.39, 33.93], [-0.48, 4.0, 32.5], [-2.44, 3.82, 32.02], [0.56, 5.52, 32.02], [-1.98, 1.93, 31.6], [-2.2, 4.16, 30.1], [-1.12, 5.64, 29.72], [-1.72, 2.26, 29.67], [-0.07, 7.13, 29.3], [-1.57, 2.6, 27.75], [0.05, 7.38, 27.41], [-0.49, 4.1, 27.45], [0.46, 5.55, 26.71], [-0.58, 1.34, 44.42], [0.47, 2.83, 43.95], [-3.6, 9.77, 43.91], [1.56, 4.38, 43.64], [-3.51, 9.91, 41.99], [1.73, 4.62, 41.63], [-6.04, 6.33, 41.57], [-4.99, 7.82, 41.17], [1.97, 4.93, 39.69], [-0.58, 1.37, 39.21], [-4.77, 8.14, 39.21], [0.46, 2.89, 38.73], [-4.43, 8.57, 37.29], [0.79, 3.32, 36.81], [-6.99, 5.01, 36.81], [-5.95, 6.53, 36.33], [1.13, 3.75, 34.9], [2.17, 5.26, 34.42], [-5.61, 6.96, 34.42], [-0.38, 1.7, 33.93], [-5.27, 7.39, 32.5], [-0.05, 2.13, 32.02], [-4.23, 8.9, 32.02], [-6.77, 5.32, 31.54], [0.21, 2.49, 30.07], [1.29, 3.97, 29.62], [-6.52, 5.69, 29.59], [2.32, 5.46, 29.19], [-6.26, 6.04, 27.62], [-1.05, 0.77, 27.21], [-5.17, 7.58, 27.17], [-4.07, 9.09, 26.68]], "largest_force_eV_per_A": 0.057}, "notes_on_the_results": {"warnings": ["The crystals have begun to react or mix, and the values include that. These atoms have lost at least half of their shortest bonds to their own crystal, and are bonded to the other: 1 O of ZrO₂ (from Zr to Cr)."]}, "run_times": ["structure search with the learned potential PET-MAD and D3 (195 atoms): 364 s on 16 vCPUs (Intel Xeon).", "r²SCAN+rVV10 potentials and edges of a bulk crystal in our DFT code, 2 runs (3 to 8 atoms): 3 to 12 s each on 16 vCPUs (AMD EPYC).", "HSE06 band edges of a bulk crystal in our DFT code, 2 runs (3 to 8 atoms): 7 to 13 s each on 16 vCPUs (AMD EPYC, Intel Xeon).", "r²SCAN+rVV10 relaxation of a slab in our DFT code, 3 runs (96 to 195 atoms): 93 to 2,194 s each on 16 vCPUs (AMD EPYC, Intel Xeon).", "r²SCAN+rVV10 single point of a slab in our DFT code (195 atoms): 569 s on 60 vCPUs (AMD EPYC).", "r²SCAN+rVV10 single point of a slab in our DFT code, 2 runs (96 to 99 atoms): 56 to 220 s each on 16 vCPUs (AMD EPYC)."]}